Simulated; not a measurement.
{"series": "S at the Σ5 (210)[001] symmetric tilt boundary of bcc metals", "what_changes": "the host", "about": "These values are gathered from the members' own records, and the series may have further members that aren't given here. A pair of members is compared in the methods that have both. The methods disagree on it if two put it in opposite orders, each by more than any stated margin, and it's otherwise too close to tell if one is within that margin. Signs are counted likewise. A percentage is null where the mean size is within the margin. Agreement between methods doesn't show that they're right.", "quantities": [{"quantity": "segregation energy, in eV: the guest's lowest form at the boundary less its lowest in the bulk, so negative where it's bound", "methods_and_checks": ["r²SCAN relaxations, from a learned potential's search, with the other methods as single points on those structures, scaled to their own lattices. They're at 0 K, with one guest in a small periodic cell. In our tests on 14 cases in metals, twice the area moved the lowest segregation energy by 0.04 eV on average (6% of the mean size, and at most 0.20 eV), and the change in the work of separation by 0.05 eV on average (5% of the mean size, and at most 0.39 eV). Harder searches on other potentials found a form over 0.05 eV lower, in the bulk or at the boundary, in none of 40 random cases, and on the faces in 1 of 40. This sort missed its lab check, of segregation energies in metals. Differences between guests' enthalpies in one metal were off by 0.43 eV, or 139% of their measured size. The median of three of our higher-energy boundaries stood for a polycrystal. Ours is the lowest site's energy at 0 K, while a measurement is made hot, and averages over many sites."], "members": [{"member": "Mo", "r²SCAN": -2.7, "PBEsol": -2.45, "RPBE": -2.4}, {"member": "W", "r²SCAN": -3.61, "PBEsol": -3.15, "RPBE": -3.12}], "agreement": {"margin": 0.05, "all methods": {"on_each_member's_sign": {"agree": 2, "disagree": 0}, "on_each_pair's_order": {"agree": 1, "disagree": 0}}, "PBEsol against r²SCAN": {"on_each_member's_sign": {"agree": 2, "disagree": 0}, "on_each_pair's_order": {"agree": 1, "disagree": 0}, "mean_difference": 0.355, "mean_absolute_difference_as_percent_of_the_mean_size": 11.3, "mean_absolute_difference_in_changes_between_members_as_percent_of_their_mean_size": 23.1}, "RPBE against r²SCAN": {"on_each_member's_sign": {"agree": 2, "disagree": 0}, "on_each_pair's_order": {"agree": 1, "disagree": 0}, "mean_difference": 0.395, "mean_absolute_difference_as_percent_of_the_mean_size": 12.5, "mean_absolute_difference_in_changes_between_members_as_percent_of_their_mean_size": 20.9}}}, {"quantity": "change in the ideal work of separation, in eV for each guest, when the boundary is parted into two free faces, with the guest in its lowest form on or just under either face", "methods_and_checks": ["r²SCAN relaxations, from a learned potential's search, with the other methods as single points on those structures, scaled to their own lattices. They're at 0 K, with one guest in a small periodic cell. In our tests on 14 cases in metals, twice the area moved the lowest segregation energy by 0.04 eV on average (6% of the mean size, and at most 0.20 eV), and the change in the work of separation by 0.05 eV on average (5% of the mean size, and at most 0.39 eV). Harder searches on other potentials found a form over 0.05 eV lower, in the bulk or at the boundary, in none of 40 random cases, and on the faces in 1 of 40. This sort passed its lab check, of the sign of a guest's effect on cohesion in metals. Most of those measurements are loose, and the size of the change is unchecked."], "members": [{"member": "Mo", "r²SCAN": -2.31, "PBEsol": -2.04, "RPBE": -2.18}, {"member": "W", "r²SCAN": -2.65, "PBEsol": -2.46, "RPBE": -2.49}], "agreement": {"margin": 0.05, "all methods": {"on_each_member's_sign": {"agree": 2, "disagree": 0}, "on_each_pair's_order": {"agree": 1, "disagree": 0}}, "PBEsol against r²SCAN": {"on_each_member's_sign": {"agree": 2, "disagree": 0}, "on_each_pair's_order": {"agree": 1, "disagree": 0}, "mean_difference": 0.23, "mean_absolute_difference_as_percent_of_the_mean_size": 9.3, "mean_absolute_difference_in_changes_between_members_as_percent_of_their_mean_size": 23.5}, "RPBE against r²SCAN": {"on_each_member's_sign": {"agree": 2, "disagree": 0}, "on_each_pair's_order": {"agree": 1, "disagree": 0}, "mean_difference": 0.145, "mean_absolute_difference_as_percent_of_the_mean_size": 5.8, "mean_absolute_difference_in_changes_between_members_as_percent_of_their_mean_size": 8.8}}}]}